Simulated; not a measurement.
{"formula": "Ca2Sc2Ge2O", "space_group": "I4/mmm", "property": "plasma frequency and Fermi velocity", "method": {"name": "r²SCAN", "program": "The DFT code and BoltzTraP2 26.3.1", "known_error": "In our tests on 28 metals, its plasma frequencies missed the measured ones by 13% in the median and were mostly too high, most of all in the magnets Fe and FeSn, at 1.7 and 2.6 times the measured."}, "notes": ["BoltzTraP2 interpolated the bands from 335 irreducible k-points. The sums over the Fermi surface are at 300 K, without spin–orbit coupling. The plasma frequency is Drude's, unscreened. All electrons are taken to have one mean free path λ, which isn't calculated. Correlations that make electrons heavier are left out."], "caution": "Some of these results are doubtful; see the notes after them.", "structure": {"cell": {"a": 4.316, "c": 15.479}, "sites": [["Ca", "4e", 0, 0, 0.172], ["Sc", "4c", 0, 0.5, 0], ["Ge", "4e", 0, 0, 0.375], ["O", "2a", 0, 0, 0]], "relaxed_in": "r²SCAN", "starting_structure": "a guess, made by putting other elements into another crystal's structure, and relaxing or resizing it with learned potentials"}, "values": {"plasma_frequency_eV": 1.44, "rms_fermi_velocity_1e5_m_per_s": 4.13, "resistivity_times_mean_free_path_1e-16_ohm_m2": 107, "lowest_plasma_frequency_eV": 1.09, "highest_plasma_frequency_eV": 1.59, "resistivity_times_mean_free_path_along_best_axis_1e-16_ohm_m2": 91.7, "resistivity_times_mean_free_path_along_worst_axis_1e-16_ohm_m2": 160}, "ground_state": {"method": "r²SCAN", "program": "dft", "energy_above_hull_meV_per_atom": 0, "magnetic_order": "none"}, "notes_on_the_results": {"notes": ["The plasma frequency is 1.59 eV in the ab plane and 1.09 along c, with a root mean square of 1.44. On their own k-mesh, these sums have 0.097 states per eV and atom at the Fermi level.", "The resistivity times λ is 91.7 × 10⁻¹⁶ Ω m² in the ab plane and 160 along c, with a harmonic mean of 107.", "In this method it has few carriers, whose number rests on a slight overlap of the bands, so these figures are only rough.", "The remaining notes are on the crystal's structure and ground state.", "The ground state's bands, in r²SCAN, touch or overlap only slightly, and that functional can close a real gap."]}, "run_times": {"this_property": ["r²SCAN single point with band energies, 2 runs (7 atoms, 400 k-points): 18 s (bands at 60 k-points) and 25 s (bands at 161 k-points) on 4 vCPUs (AMD EPYC).", "r²SCAN single point with band energies, 3 runs (7 atoms, 400 k-points): from 8 s (bands at 320 k-points) to 12 s (bands at 335 k-points) on 16 vCPUs (AMD EPYC), summing to 30 s.", "BoltzTraP2, band interpolation and Boltzmann transport, 3 runs (7 atoms, 4 bands): from 2 s (60 irreducible k-points) to 3 s (335 irreducible k-points) on 4 vCPUs (Intel Xeon), summing to 8 s.", "Together these used 11 vCPU-minutes."]}}